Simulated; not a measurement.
{"material": "Imm2 Cu₂GeTe₃(010) on P6₃/mmc BaAgP(10-12)", "family": "metals on semiconductors and insulators", "design": {"substrate": "BaAgP", "film": "Cu2GeTe3", "fit": 1}, "method": "One abrupt interface between two stoichiometric slabs in vacuum, at 0 K, with the film strained to the substrate. Indices are on the axes of each space group's standard setting. Each crystal was relaxed beforehand in r²SCAN+rVV10 in VASP. The learned potential PET-MAD ranked its faces and endings, and with D3 chose the arrangement, and but for magnetic metals and some other magnets set the film's thinning and inner displacements and each slab's far face, which DFT holds as they are. r²SCAN+rVV10 in our DFT code (PAW, 480 eV, dipole correction) relaxed up to 6 Å on each side of the interface, and the same atoms of each slab alone, for up to three pairs of endings. The values are those of the pair with the highest work of separation less the cost of its two cuts, which is the potential's less what the bare slabs gain in DFT. Band edges are those of the unstrained bulk crystals in HSE06, plus any spin–orbit shift from r²SCAN in VASP, lined up by the atoms' potentials in each slab's middle, and followed to the interface along any field there.", "check_against_measurements": {"summary": "The barriers were compared with published measurements on 249 pairs, whatever face was measured and with a pair's two barriers related by its measured gap, and were 0.45 eV off for electrons and 0.53 for holes (root mean square), with the largest misses on wide gaps. Their differences between two substrates under one metal beat predicting none, though for electrons only narrowly without the gaps of over 5 eV, but those between two metals on one substrate didn't: they were 0.44 eV off against 0.38, though 70% of those measured at 0.2 eV or more had the right sign. The works were compared with those of 62 pairs, mostly from liquid drops on ceramics or glass and then raised by 28% (the median by which the solid metals' calculated surface energies exceed their liquids' measured surface tensions), and were 0.76 J/m² too high on average, most of all on nitrides, SiC and diamond, and their differences were worse than predicting none (1.04 against 0.54 J/m²). The dipole is unchecked. Where two metals' barriers were calculated to differ by 0.65 eV or more, the measured difference was typically a third of that, so a ranking of metals is the calculation's, and may not hold in real contacts. The 25 electron barriers that were calculated at 0.6 eV or less, with 1.5 eV or more for holes, were 0.5 eV too low on average. About a fifth of the library was added after this comparison: most of its magnets, ordered alloys and semimetals, every crystal of over 24 atoms, and those with Pr, Nd or a noble gas. Eleven electron barriers with those metals, seven of them Cr's, were then 0.77 eV off, or 0.43 without Cr on BN, which was 2.2 eV too low. Three more were stopped unfinished.", "properties": {"electron barrier": {"bar": "missed, with an error in a change of substrate of 0.63 eV, against a bar of 0.40 and 1.31 for predicting no change", "least_change_taken_as_resolved": "0.65 eV"}, "hole barrier": {"bar": "missed, with an error in a change of substrate of 0.80 eV, against a bar of 0.40 and 1.71 for predicting no change", "least_change_taken_as_resolved": "0.8 eV"}}, "failed": {"a barrier's change between two metals on one substrate": "an error of 0.44 eV, against a bar of 0.40 and 0.38 for predicting no change", "work of separation": "an error in a change of 1.04 J/m², against a bar of 0.45 and 0.54 for predicting no change"}}, "known_limit": "Against measurements of liquid metals on crystals with a gap, this method's works of separation did worse than predicting no change. They are those of ideal, clean faces, and can be many times the measured ones, above all on diamond, SiC and nitrides.", "warnings": ["Nothing tests how far the two crystals would react in time, or whether this interface could be grown. Other faces, endings or oxygen contents can give very different values."], "caution": "Some of these results are doubtful; see the notes after them.", "substrate": {"formula": "BaAgP", "space_group": "P6_3/mmc", "lattice_lengths_A": [4.484, 4.484, 8.865], "face": "(10-12)", "cells_in_the_ending": 1, "outer_planes_before_relaxing": "AgP, Ba₂ at 0.5 Å, AgP at 1.0 Å, AgP at 2.9 Å", "on_the_relaxed_bare_face": "each element's outermost atom lies at a depth of 0.0 Å for Ag, 0.0 Å for Ba and 0.1 Å for P", "hse06_gap_eV": 0.73, "r2scan_rvv10_gap_without_spin_orbit_coupling_eV": 0.39, "spin_orbit_coupling_included": true, "bare_ionisation_energy_eV": 3.18, "bare_electron_affinity_eV": 2.44}, "film": {"formula": "Cu2GeTe3", "space_group": "Imm2", "lattice_lengths_A": [4.28, 12.592, 5.886], "face": "(010)", "cells_in_the_ending": 1, "outer_planes_before_relaxing": "CuTe, GeTe at 2.2 Å", "on_the_relaxed_bare_face": "each element's outermost atom lies at a depth of 0.0 Å for Te, 0.6 Å for Cu and 2.2 Å for Ge", "note": "The lattice lengths are the unstrained crystal's, and the bare levels the strained film's.", "bare_work_function_eV": 4.78}, "fit": "2 cells of Cu₂GeTe₃(010) on 1 of BaAgP(10-12), with [100] along [1-210], in 52.8 Å² and 72 atoms; the film is strained by +4.8% and +0.1% in the plane and −1.4% along its normal", "values": {"electron_barrier_eV": 0.67, "hole_barrier_eV": 0.07, "work_of_separation_J_per_m2": 1.08, "shortest_distance_across_A": 2.25, "interface_dipole_eV": 1.67}, "standard_errors": {"electron_barrier_eV": 0.2, "hole_barrier_eV": 0.2, "interface_dipole_eV": 0.2}, "definitions": {"electron_barrier_eV": "The substrate's conduction edge less the Fermi level.", "hole_barrier_eV": "The Fermi level less the substrate's valence edge.", "work_of_separation_J_per_m2": "The energy to part the interface into two relaxed slabs, with the film still strained.", "shortest_distance_across_A": "The shortest distance between an atom of the substrate and one of the film.", "interface_dipole_eV": "How far joining raises the film's levels against the substrate's, from where a common vacuum level puts them.", "standard_errors": "Rough allowances for tied endings, a field in a slab, charge in r²SCAN's bands or a semimetal's gap on the k-mesh. They aren't statistical, and leave out the method's own error."}, "search": ["the learned potential PET-MAD, with D3's dispersion, relaxed 32 placings, and has a work of separation of 1.12 J/m² for this one", "BaAgP ends, before relaxing and in one cell of its face, in AgP, Ba₂ at 0.5 Å, AgP at 1.0 Å, AgP at 2.9 Å", "Cu₂GeTe₃ ends, before relaxing and in one cell of its face, in CuTe, GeTe at 2.2 Å"], "other_endings": [], "bonding": "shortest distance across 2.25 Å (Cu–P, the film's atom first); contacts within 1.17 times their covalent radii and 0.7 Å of both atoms' shortest: Cu–P 3.8 per nm² at 2.25–2.30 Å, Cu–Ag 3.8 per nm² at 2.77 Å, Te–Ag 1.9 per nm² at 3.02 Å, Te–Ba 5.7 per nm² at 3.42–3.59 Å", "structure": {"cell_A": [[4.484, 0.0, 0.0], [0.0, 11.785, 0.0], [0.0, 0.0, 48.0]], "symbols": "Ag P Ba Ba Ag P Ag P Ba Ba Ag P Ag P Ba Ba Ag P Ag P Ba Ba Ag P Ag P Ba Ba Ag P Ag P Ba Ba Ag P Ag P Ba Ba Ag P Ag P Ba Ba Ag P Te Cu Ge Te Cu Te Te Cu Ge Te Cu Te Te Cu Ge Te Cu Te Te Cu Ge Te Cu Te", "substrate_atoms": 48, "positions_from_the_learned_potential_A": [[2.24, 2.5, 7.19], [0.0, 8.08, 7.17], [2.24, 5.83, 7.2], [4.48, 11.4, 7.48], [2.25, 9.01, 7.84], [0.0, 3.05, 7.85], [0.0, 4.91, 9.75], [2.24, 10.85, 9.78], [4.48, 8.24, 10.35], [2.24, 2.37, 10.41], [0.0, 11.63, 10.82], [2.24, 5.68, 10.79], [2.24, 7.4, 12.77], [4.48, 1.51, 12.77], [2.24, 10.78, 13.25], [0.0, 4.88, 13.25], [2.24, 2.36, 13.74], [0.0, 8.26, 13.74], [4.48, 9.96, 15.69], [2.24, 4.07, 15.69], [0.0, 1.55, 16.17], [2.24, 7.44, 16.17], [0.0, 4.92, 16.66], [2.24, 10.82, 16.66], [2.24, 0.74, 18.61], [4.48, 6.63, 18.61], [2.24, 4.11, 19.1], [0.0, 10.0, 19.1], [2.24, 7.48, 19.58], [0.0, 1.59, 19.58], [4.48, 3.3, 21.53], [2.24, 9.19, 21.53], [0.0, 6.67, 22.02], [2.24, 0.78, 22.02], [0.0, 10.04, 22.5], [2.24, 4.15, 22.5], [2.24, 5.81, 24.49], [4.48, 0.02, 24.44], [2.24, 9.19, 24.88], [4.48, 3.33, 24.94], [2.24, 0.76, 25.47], [4.48, 6.63, 25.4], [0.0, 8.38, 27.25], [2.24, 2.68, 27.37], [0.0, 11.59, 27.95], [2.24, 5.97, 27.97], [0.0, 3.18, 28.31], [2.25, 9.35, 27.97], [2.24, 4.01, 40.83], [4.48, 10.89, 40.17], [2.24, 2.66, 38.64], [4.48, 1.1, 38.64], [4.48, 11.33, 36.58], [2.24, 4.14, 36.48], [4.48, 1.26, 34.69], [2.24, 2.58, 34.41], [0.0, 11.43, 32.67], [2.26, 4.0, 32.18], [2.24, 2.45, 29.74], [0.0, 1.48, 30.8], [2.24, 9.9, 40.83], [4.48, 4.99, 40.17], [2.24, 8.55, 38.64], [4.48, 6.99, 38.64], [4.48, 5.44, 36.58], [2.24, 10.03, 36.48], [0.0, 7.06, 34.58], [2.24, 8.37, 34.5], [0.01, 5.58, 32.43], [2.24, 9.9, 32.42], [2.24, 8.7, 30.14], [4.48, 7.2, 30.37]], "relaxed_positions_A": [[2.24, 2.5, 7.19], [0.0, 8.08, 7.17], [2.24, 5.83, 7.2], [4.48, 11.4, 7.48], [2.25, 9.01, 7.84], [0.0, 3.05, 7.85], [0.0, 4.91, 9.75], [2.24, 10.85, 9.78], [4.48, 8.24, 10.35], [2.24, 2.37, 10.41], [0.0, 11.63, 10.82], [2.24, 5.68, 10.79], [2.24, 7.4, 12.77], [4.48, 1.51, 12.77], [2.24, 10.78, 13.25], [0.0, 4.88, 13.25], [2.24, 2.36, 13.74], [0.0, 8.26, 13.74], [4.48, 9.96, 15.69], [2.24, 4.07, 15.69], [0.0, 1.55, 16.17], [2.24, 7.44, 16.17], [0.0, 4.92, 16.66], [2.24, 10.82, 16.66], [2.24, 0.74, 18.61], [4.48, 6.63, 18.61], [2.24, 4.11, 19.1], [0.0, 10.0, 19.1], [2.24, 7.48, 19.58], [0.0, 1.59, 19.58], [4.48, 3.3, 21.53], [2.24, 9.19, 21.53], [0.0, 6.67, 22.02], [2.24, 0.78, 22.02], [0.0, 10.04, 22.5], [2.24, 4.15, 22.5], [2.24, 5.79, 24.5], [4.48, -0.02, 24.48], [2.24, 9.16, 24.88], [4.48, 3.3, 24.89], [2.24, 0.72, 25.49], [4.48, 6.57, 25.42], [0.0, 8.32, 27.27], [2.24, 2.64, 27.32], [0.0, 11.52, 28.02], [2.24, 5.94, 27.97], [0.0, 3.1, 28.23], [2.24, 9.31, 27.98], [2.24, 4.08, 40.88], [4.49, 10.96, 40.22], [2.24, 2.73, 38.69], [4.48, 1.17, 38.69], [4.49, 11.4, 36.64], [2.24, 4.21, 36.53], [4.49, 1.3, 34.74], [2.24, 2.61, 34.49], [0.0, 11.51, 32.68], [2.24, 4.06, 32.3], [2.24, 2.19, 29.58], [0.0, 1.63, 30.86], [2.24, 9.97, 40.88], [4.49, 5.06, 40.22], [2.24, 8.62, 38.69], [4.48, 7.06, 38.69], [4.49, 5.51, 36.64], [2.24, 10.1, 36.53], [0.0, 7.16, 34.67], [2.24, 8.44, 34.55], [0.0, 5.65, 32.54], [2.24, 9.91, 32.43], [2.24, 8.73, 30.16], [4.48, 7.24, 30.44]], "largest_force_eV_per_A": 0.042}, "notes_on_the_results": {"warnings": ["The Fermi level has reached r²SCAN's own valence band, whose carriers hold it back, so the barriers are less sure. The edges are read just behind the relaxed atoms."]}, "run_times": ["structure search with the learned potential PET-MAD and D3 (72 atoms): 98 s on 16 vCPUs (AMD EPYC).", "r²SCAN+rVV10 potentials and edges of a bulk crystal in our DFT code (6 atoms): 8 s on 16 vCPUs (AMD EPYC).", "HSE06 band edges of a bulk crystal in our DFT code (6 atoms): 8 s on 16 vCPUs (AMD EPYC).", "r²SCAN+rVV10 relaxation of a slab in our DFT code, 3 runs (24 to 72 atoms): 45 to 689 s each on 16 vCPUs (AMD EPYC, Intel Xeon).", "r²SCAN+rVV10 single point of a slab in our DFT code, 3 runs (24 to 72 atoms): 25 to 290 s each on 16 vCPUs (AMD EPYC, Intel Xeon)."]}